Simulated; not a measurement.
{"material": "amorphous Si₇₆La₁₅Y₉ oxide", "family": "silicate, aluminate and oxynitride glasses", "design": {"Al": 0, "Mg": 0, "Sr": 0, "La": 15, "Y": 9, "Sc": 0, "Ta": 0, "Ti": 0, "nitrogen": 0}, "nominal_atomic_percent": {"Si": 26.39, "La": 5.21, "Y": 3.12, "O": 65.28}, "method": "One small cell of this glass, which a learned potential quenched from the melt. r²SCAN in the DFT code relaxed the atoms without spin, in a cell whose volume the potential had set, and HSE06 was run on the result. A gap lies between a cell's highest filled and lowest empty levels at Γ, so tail and defect states count. The formation energy is from the elements' crystals and O₂ and N₂ molecules, with no correction. The quench is many orders of magnitude faster than any real melt's, and the glass has no hydrogen or pores, so a deposited film may be denser or lighter. This composition may crystallise or unmix when it is really melted.", "check_against_measurements": "None of these values has been checked against measurements.", "atoms_in_the_cell": {"La": 5, "O": 54, "Si": 21, "Y": 3}, "shows_crystalline_order": false, "formation_energy_ev_per_atom": -3.135, "r2scan_gap_ev": 4.586, "hse06_gap_ev": 5.656, "relaxation": {"converged": true, "steps": 7, "energy_change_ev": -0.136, "largest_force_left_ev_per_angstrom": 0.04}, "structure_from_the_learned_potential": {"cubic_cell_side_angstrom": 10.767, "positions_angstrom": {"La": [[7.699, 5.259, 4.05], [0.418, 5.244, 1.991], [7.728, 8.744, 5.773], [1.777, 9.499, 2.028], [6.28, 5.752, 8.396]], "O": [[5.233, 0.848, 0.947], [1.426, 5.477, 10.031], [6.49, 3.228, 0.59], [10.167, 7.234, 10.291], [0.874, 2.808, 5.356], [8.488, 9.941, 3.134], [2.975, 4.736, 2.009], [8.616, 1.247, 4.548], [5.84, 10.606, 6.166], [0.189, 1.285, 10.201], [4.539, 6.724, 10.108], [4.819, 5.533, 3.757], [3.116, 6.557, 5.623], [7.171, 1.463, 2.439], [4.055, 9.048, 0.792], [4.935, 1.604, 8.009], [3.139, 3.58, 4.399], [2.195, 8.683, 4.274], [0.534, 3.187, 1.245], [4.468, 4.075, 8.891], [9.078, 3.505, 5.66], [8.947, 2.703, 10.725], [10.372, 2.417, 7.657], [0.09, 4.959, 6.676], [2.72, 2.256, 9.467], [8.548, 4.649, 1.744], [2.977, 3.08, 6.954], [10.334, 5.661, 4.094], [4.918, 3.048, 2.553], [6.761, 3.236, 4.695], [0.566, 7.369, 5.93], [7.544, 7.559, 3.562], [8.725, 9.443, 9.729], [6.194, 8.823, 10.242], [7.075, 8.058, 7.992], [1.584, 7.287, 0.995], [10.578, 9.515, 0.844], [5.116, 8.078, 4.922], [8.339, 8.11, 1.159], [2.526, 8.927, 6.777], [3.94, 10.44, 2.922], [1.782, 10.631, 8.723], [5.765, 5.858, 6.13], [7.722, 4.945, 9.886], [2.866, 1.04, 5.287], [2.346, 0.388, 0.579], [1.59, 8.001, 9.075], [7.428, 1.832, 6.928], [8.771, 6.537, 5.943], [3.963, 9.077, 8.929], [9.062, 10.029, 6.906], [6.218, 9.405, 2.127], [9.756, 1.195, 2.004], [6.947, 0.004, 8.595]], "Si": [[10.316, 6.129, 5.671], [8.527, 0.803, 2.99], [5.928, 2.152, 1.654], [4.695, 6.533, 5.117], [7.225, 9.216, 9.081], [6.189, 0.821, 7.373], [2.483, 2.564, 5.48], [1.818, 0.961, 9.978], [4.897, 10.185, 1.678], [2.439, 9.178, 8.393], [2.062, 7.813, 5.609], [10.263, 2.102, 0.716], [10.553, 3.383, 6.413], [7.956, 3.977, 0.37], [7.613, 8.71, 2.461], [7.888, 2.413, 5.441], [1.027, 7.023, 10.242], [3.787, 2.728, 8.285], [3.966, 4.215, 3.191], [4.649, 8.335, 10.212], [9.505, 8.591, 0.157]], "Y": [[3.986, 10.047, 5.031], [9.394, 0.698, 8.345], [3.361, 4.876, 10.615]]}}, "structure_relaxed_by_dft": {"cubic_cell_side_angstrom": 10.767, "positions_angstrom": {"La": [[7.684, 5.256, 4.065], [0.374, 5.199, 2.04], [7.773, 8.781, 5.786], [1.729, 9.478, 2.018], [6.316, 5.77, 8.373]], "O": [[5.23, 0.847, 0.979], [1.388, 5.481, 10.045], [6.511, 3.222, 0.592], [10.116, 7.217, 10.281], [0.9, 2.838, 5.344], [8.53, 9.946, 3.088], [3.024, 4.749, 1.989], [8.624, 1.228, 4.538], [5.874, 10.595, 6.152], [0.206, 1.259, 10.19], [4.541, 6.746, 10.101], [4.848, 5.523, 3.764], [3.084, 6.531, 5.585], [7.2, 1.479, 2.432], [4.063, 9.031, 0.823], [4.943, 1.642, 7.936], [3.144, 3.598, 4.384], [2.178, 8.699, 4.299], [0.567, 3.176, 1.203], [4.482, 4.073, 8.92], [9.097, 3.493, 5.638], [8.956, 2.662, 10.7], [10.403, 2.393, 7.628], [0.084, 4.951, 6.699], [2.736, 2.22, 9.435], [8.6, 4.614, 1.715], [2.974, 3.154, 6.959], [10.283, 5.64, 4.129], [4.947, 3.047, 2.56], [6.766, 3.222, 4.713], [0.524, 7.368, 5.92], [7.578, 7.588, 3.586], [8.696, 9.44, 9.715], [6.176, 8.862, 10.257], [7.028, 8.103, 7.98], [1.496, 7.283, 1.036], [10.552, 9.503, 0.813], [5.093, 8.075, 4.924], [8.303, 8.094, 1.147], [2.526, 8.867, 6.803], [3.903, 10.437, 2.937], [1.777, 10.624, 8.688], [5.741, 5.852, 6.146], [7.741, 4.917, 9.863], [2.927, 1.082, 5.348], [2.361, 0.346, 0.544], [1.578, 8.011, 9.144], [7.471, 1.817, 6.918], [8.738, 6.507, 5.984], [3.942, 9.091, 8.952], [9.142, 10.062, 6.901], [6.215, 9.43, 2.183], [9.79, 1.224, 2.005], [6.925, 0.037, 8.6]], "Si": [[10.282, 6.108, 5.704], [8.555, 0.808, 2.974], [5.949, 2.15, 1.659], [4.685, 6.535, 5.122], [7.195, 9.249, 9.076], [6.2, 0.833, 7.341], [2.505, 2.596, 5.491], [1.831, 0.932, 9.955], [4.877, 10.192, 1.709], [2.417, 9.16, 8.403], [2.038, 7.79, 5.61], [10.289, 2.1, 0.693], [10.566, 3.377, 6.404], [7.982, 3.951, 0.35], [7.622, 8.716, 2.467], [7.907, 2.401, 5.42], [0.974, 7.017, 10.275], [3.795, 2.752, 8.273], [3.99, 4.218, 3.183], [4.641, 8.353, 10.224], [9.471, 8.585, 0.14]], "Y": [[3.975, 10.037, 5.05], [9.364, 0.72, 8.341], [3.335, 4.919, 10.604]]}}, "run_times": ["a learned potential's quench at 7 K/ps in LAMMPS, 4 melts to a run, 4 runs (398 to 400 atoms): 3,078 to 4,224 s each on 4 vCPUs (AMD EPYC).", "a learned potential's quench of 6 small cells in LAMMPS (78 atoms): 252 s on 4 vCPUs (AMD EPYC).", "r²SCAN relaxation, 6 runs (78 to 83 atoms): 47 to 75 s each on 16 vCPUs (AMD EPYC, Intel Xeon).", "r²SCAN single point, 6 runs (78 to 83 atoms): 7 to 9 s each on 16 vCPUs (AMD EPYC, Intel Xeon).", "HSE06 single point, 6 runs (78 to 83 atoms): 13 to 27 s each on 16 vCPUs (AMD EPYC, Intel Xeon)."]}